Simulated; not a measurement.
{"material": "Fm-3m PaN(111) on P-31m InSiTe₃(0001)", "family": "metals on semiconductors and insulators", "design": {"substrate": "InSiTe3", "film": "PaN", "fit": 1}, "method": "One abrupt interface between two stoichiometric slabs in vacuum, at 0 K, with the film strained to the substrate. Indices are on the axes of each space group's standard setting. Each crystal was relaxed beforehand in r²SCAN+rVV10 in VASP. The learned potential PET-MAD ranked its faces and endings, and with D3 chose the arrangement, and but for magnetic metals and some other magnets set the film's thinning and inner displacements and each slab's far face, which DFT holds as they are. r²SCAN+rVV10 in our DFT code (PAW, 480 eV, dipole correction) relaxed up to 6 Å on each side of the interface, and the same atoms of each slab alone, for up to three pairs of endings. The values are those of the pair with the highest work of separation less the cost of its two cuts, which is the potential's less what the bare slabs gain in DFT. Band edges are those of the unstrained bulk crystals in HSE06, plus any spin–orbit shift from r²SCAN in VASP, lined up by the atoms' potentials in each slab's middle, and followed to the interface along any field there.", "check_against_measurements": {"summary": "The barriers were compared with published measurements on 249 pairs, whatever face was measured and with a pair's two barriers related by its measured gap, and were 0.45 eV off for electrons and 0.53 for holes (root mean square), with the largest misses on wide gaps. Their differences between two substrates under one metal beat predicting none, though for electrons only narrowly without the gaps of over 5 eV, but those between two metals on one substrate didn't: they were 0.44 eV off against 0.38, though 70% of those measured at 0.2 eV or more had the right sign. The works were compared with those of 62 pairs, mostly from liquid drops on ceramics or glass and then raised by 28% (the median by which the solid metals' calculated surface energies exceed their liquids' measured surface tensions), and were 0.76 J/m² too high on average, most of all on nitrides, SiC and diamond, and their differences were worse than predicting none (1.04 against 0.54 J/m²). The dipole is unchecked. Where two metals' barriers were calculated to differ by 0.65 eV or more, the measured difference was typically a third of that, so a ranking of metals is the calculation's, and may not hold in real contacts. The 25 electron barriers that were calculated at 0.6 eV or less, with 1.5 eV or more for holes, were 0.5 eV too low on average. About a fifth of the library was added after this comparison: most of its magnets, ordered alloys and semimetals, every crystal of over 24 atoms, and those with Pr, Nd or a noble gas. Eleven electron barriers with those metals, seven of them Cr's, were then 0.77 eV off, or 0.43 without Cr on BN, which was 2.2 eV too low. Three more were stopped unfinished.", "properties": {"electron barrier": {"bar": "missed, with an error in a change of substrate of 0.63 eV, against a bar of 0.40 and 1.31 for predicting no change", "least_change_taken_as_resolved": "0.65 eV"}, "hole barrier": {"bar": "missed, with an error in a change of substrate of 0.80 eV, against a bar of 0.40 and 1.71 for predicting no change", "least_change_taken_as_resolved": "0.8 eV"}}, "failed": {"a barrier's change between two metals on one substrate": "an error of 0.44 eV, against a bar of 0.40 and 0.38 for predicting no change", "work of separation": "an error in a change of 1.04 J/m², against a bar of 0.45 and 0.54 for predicting no change"}}, "known_limit": "Against measurements of liquid metals on crystals with a gap, this method's works of separation did worse than predicting no change. They are those of ideal, clean faces, and can be many times the measured ones, above all on diamond, SiC and nitrides.", "warnings": ["Nothing tests how far the two crystals would react in time, or whether this interface could be grown. Other faces, endings or oxygen contents can give very different values."], "caution": "Some of these results are doubtful; see the notes after them.", "substrate": {"formula": "InSiTe3", "space_group": "P-31m", "lattice_lengths_A": [7.08, 7.08, 7.206], "face": "(0001)", "cells_in_the_ending": 1, "outer_planes_before_relaxing": "Te₃, Si at 0.7 Å, In₂ at 1.9 Å", "on_the_relaxed_bare_face": "each element's outermost atom lies at a depth of 0.0 Å for Te, 0.7 Å for Si and 1.9 Å for In", "hse06_gap_eV": 0.87, "r2scan_rvv10_gap_without_spin_orbit_coupling_eV": 0.67, "spin_orbit_coupling_included": true, "bare_ionisation_energy_eV": 5.44, "bare_electron_affinity_eV": 4.57}, "film": {"formula": "PaN", "space_group": "Fm-3m", "lattice_lengths_A": [4.935, 4.935, 4.935], "face": "(111)", "cells_in_the_ending": 1, "outer_planes_before_relaxing": "Pa, N at 1.4 Å, Pa at 2.8 Å", "on_the_relaxed_bare_face": "each element's outermost atom lies at a depth of 0.0 Å for Pa and 1.3 Å for N", "note": "The lattice lengths are the unstrained crystal's, and the bare levels the strained film's.", "bare_work_function_eV": 3.29}, "fit": "4 cells of PaN(111) on 1 of InSiTe₃(0001), with [1-10] along [11-20], in 43.4 Å² and 80 atoms; the film is strained by +1.4% and +1.4% in the plane and −2.3% along its normal", "values": {"electron_barrier_eV": 0.01, "hole_barrier_eV": 0.87, "work_of_separation_J_per_m2": 2.06, "shortest_distance_across_A": 2.82, "interface_dipole_eV": -1.28}, "standard_errors": {"electron_barrier_eV": 0.2, "hole_barrier_eV": 0.2, "interface_dipole_eV": 0.2}, "definitions": {"electron_barrier_eV": "The substrate's conduction edge less the Fermi level.", "hole_barrier_eV": "The Fermi level less the substrate's valence edge.", "work_of_separation_J_per_m2": "The energy to part the interface into two relaxed slabs, with the film still strained.", "shortest_distance_across_A": "The shortest distance between an atom of the substrate and one of the film.", "interface_dipole_eV": "How far joining raises the film's levels against the substrate's, from where a common vacuum level puts them.", "standard_errors": "Rough allowances for tied endings, a field in a slab, charge in r²SCAN's bands or a semimetal's gap on the k-mesh. They aren't statistical, and leave out the method's own error."}, "search": ["the learned potential PET-MAD, with D3's dispersion, relaxed 32 placings of 2 pairs of endings, and has a work of separation of 2.19 J/m² for this one", "InSiTe₃ ends, before relaxing and in one cell of its face, in Te₃, Si at 0.7 Å, In₂ at 1.9 Å", "PaN ends, before relaxing and in one cell of its face, in Pa, N at 1.4 Å, Pa at 2.8 Å"], "other_endings": [], "bonding": "shortest distance across 2.82 Å (Pa–Si, the film's atom first); contacts within 1.17 times their covalent radii and 0.7 Å of both atoms' shortest: Pa–Si 4.6 per nm² at 2.82–3.20 Å, Pa–Te 18.4 per nm² at 2.91–3.46 Å", "structure": {"cell_A": [[7.08, 0.0, 0.0], [-3.54, 6.131, 0.0], [0.0, 0.0, 53.76]], "symbols": "Te Te Te Si In In Si Te Te Te Te Te Te Si In In Si Te Te Te Te Te Te Si In In Si Te Te Te Te Te Te Si In In Si Te Te Te N Pa N Pa N Pa N Pa N Pa N Pa N Pa N Pa N Pa N Pa N Pa N Pa N Pa N Pa N Pa N Pa N Pa N Pa N Pa N Pa", "substrate_atoms": 40, "positions_from_the_learned_potential_A": [[4.74, 4.05, 6.95], [1.2, 2.07, 6.95], [1.14, 6.13, 6.95], [3.54, 6.13, 7.69], [0.0, 4.09, 8.84], [3.54, 2.05, 8.84], [0.0, 0.0, 9.99], [-1.2, 2.08, 10.73], [2.34, 4.05, 10.73], [2.4, -0.0, 10.73], [-2.34, 4.05, 14.14], [1.2, 2.08, 14.14], [1.14, 6.13, 14.14], [0.0, 0.0, 14.88], [0.0, 4.09, 16.04], [3.54, 2.04, 16.04], [0.0, 0.0, 17.2], [-1.2, 2.08, 17.94], [2.34, 4.05, 17.94], [2.4, -0.0, 17.94], [-2.34, 4.05, 21.35], [1.2, 2.08, 21.35], [1.14, 6.13, 21.35], [0.0, 0.0, 22.09], [0.0, 4.09, 23.25], [3.54, 2.04, 23.25], [0.0, 0.0, 24.4], [-1.2, 2.08, 25.14], [2.34, 4.05, 25.14], [2.4, -0.0, 25.14], [-2.42, 4.23, 28.42], [1.12, 1.89, 28.46], [1.42, 6.11, 28.47], [-3.48, 6.11, 29.76], [-0.0, 4.08, 29.96], [3.58, 2.05, 29.95], [-3.42, 6.03, 32.2], [5.66, 2.38, 32.21], [2.1, 3.78, 32.19], [2.99, 0.03, 32.06], [3.69, 3.1, 46.81], [5.46, 2.08, 45.97], [3.69, 1.07, 44.34], [3.7, 3.11, 43.04], [5.46, 2.09, 41.62], [3.69, 1.07, 40.22], [3.69, 3.13, 38.84], [5.47, 2.08, 37.43], [3.71, 1.09, 35.98], [3.74, 3.08, 34.66], [0.15, 3.1, 46.81], [1.92, 2.08, 45.97], [0.15, 1.07, 44.34], [0.16, 3.11, 43.04], [1.92, 2.09, 41.62], [0.15, 1.07, 40.22], [0.14, 3.13, 38.84], [1.93, 2.1, 37.45], [0.09, 1.11, 35.98], [0.2, 3.15, 34.68], [5.46, 0.04, 46.81], [3.69, 5.15, 45.97], [1.92, 4.13, 44.34], [5.47, 0.04, 43.04], [3.69, 5.16, 41.62], [1.92, 4.14, 40.22], [5.45, 0.05, 38.84], [3.68, 5.16, 37.42], [1.95, 4.16, 36.0], [5.44, 0.04, 34.5], [1.92, 0.04, 46.81], [0.15, 5.15, 45.97], [-1.62, 4.13, 44.34], [1.93, 0.04, 43.04], [0.15, 5.16, 41.62], [-1.62, 4.14, 40.22], [1.92, 0.04, 38.86], [0.16, 5.17, 37.41], [-1.62, 4.12, 35.98], [1.86, 0.06, 34.78]], "relaxed_positions_A": [[4.74, 4.05, 6.95], [1.2, 2.07, 6.95], [1.14, 6.13, 6.95], [3.54, 6.13, 7.69], [0.0, 4.09, 8.84], [3.54, 2.05, 8.84], [0.0, 0.0, 9.99], [-1.2, 2.08, 10.73], [2.34, 4.05, 10.73], [2.4, 0.0, 10.73], [-2.34, 4.05, 14.14], [1.2, 2.08, 14.14], [1.14, 6.13, 14.14], [0.0, 0.0, 14.88], [0.0, 4.09, 16.04], [3.54, 2.04, 16.04], [0.0, 0.0, 17.2], [-1.2, 2.08, 17.94], [2.34, 4.05, 17.94], [2.4, 0.0, 17.94], [-2.34, 4.05, 21.35], [1.2, 2.08, 21.35], [1.14, 6.13, 21.35], [0.0, 0.0, 22.09], [0.0, 4.09, 23.25], [3.54, 2.04, 23.25], [0.0, 0.0, 24.4], [-1.2, 2.08, 25.14], [2.34, 4.05, 25.14], [2.4, 0.0, 25.14], [-2.44, 4.22, 28.5], [1.1, 1.91, 28.49], [1.39, 6.13, 28.45], [-3.52, 6.14, 29.78], [0.03, 4.11, 30.01], [3.56, 2.02, 30.02], [-3.59, 6.15, 32.22], [5.64, 2.41, 32.3], [2.14, 3.74, 32.25], [3.04, -0.02, 32.12], [3.69, 3.1, 46.9], [5.47, 2.08, 46.06], [3.69, 1.07, 44.43], [3.7, 3.11, 43.13], [5.46, 2.1, 41.71], [3.69, 1.07, 40.32], [3.69, 3.12, 38.91], [5.47, 2.09, 37.51], [3.73, 1.05, 36.06], [3.73, 3.09, 34.75], [0.15, 3.1, 46.9], [1.93, 2.08, 46.06], [0.15, 1.07, 44.43], [0.16, 3.11, 43.13], [1.92, 2.1, 41.71], [0.15, 1.07, 40.32], [0.15, 3.12, 38.91], [1.92, 2.09, 37.51], [0.1, 1.09, 36.08], [0.21, 3.15, 34.75], [5.46, 0.04, 46.9], [3.7, 5.15, 46.06], [1.92, 4.13, 44.43], [5.47, 0.05, 43.13], [3.69, 5.16, 41.71], [1.92, 4.14, 40.32], [5.47, 0.05, 38.9], [3.69, 5.16, 37.51], [1.95, 4.17, 36.08], [5.47, 0.05, 34.57], [1.92, 0.04, 46.9], [0.16, 5.15, 46.06], [-1.62, 4.13, 44.43], [1.93, 0.05, 43.13], [0.15, 5.16, 41.71], [-1.62, 4.14, 40.32], [1.93, 0.05, 38.91], [0.16, 5.16, 37.5], [-1.61, 4.13, 36.09], [1.86, 0.06, 34.78]], "largest_force_eV_per_A": 0.057}, "notes_on_the_results": {"warnings": ["The Fermi level has reached r²SCAN's own conduction band, whose carriers hold it back, so the barriers are less sure. The edges are read just behind the relaxed atoms."]}, "run_times": ["structure search with the learned potential PET-MAD and D3 (80 atoms): 112 s on 16 vCPUs (Intel Xeon).", "r²SCAN+rVV10 potentials and edges of a bulk crystal in our DFT code (10 atoms): 5 s on 16 vCPUs (AMD EPYC).", "HSE06 band edges of a bulk crystal in our DFT code (10 atoms): 15 s on 16 vCPUs (AMD EPYC).", "r²SCAN+rVV10 relaxation of a slab in our DFT code, 3 runs (40 to 80 atoms): 754 to 3,982 s each on 16 vCPUs (AMD EPYC, Intel Xeon).", "r²SCAN+rVV10 single point of a slab in our DFT code, 2 runs (40 to 80 atoms): 407 to 2,947 s each on 16 vCPUs (Intel Xeon).", "r²SCAN+rVV10 relaxation of a slab in our DFT code (40 atoms): 194 s on 16 vCPUs (AMD EPYC).", "r²SCAN+rVV10 single point of a slab in our DFT code (40 atoms): 98 s on 16 vCPUs (Intel Xeon)."]}